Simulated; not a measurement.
{"series": "Thermal ALD on Ni(111) from Ni(Me-amd)2", "what_changes": "the co-reactant", "about": "These values are gathered from the members' own records, and the series may have further members that aren't given here. A pair of members is compared in the methods that have both. The methods disagree on it if two put it in opposite orders, each by more than any stated margin, and it's otherwise too close to tell if one is within that margin. Signs are counted likewise. A percentage is null where the mean size is within the margin. Agreement between methods doesn't show that they're right.", "quantities": [{"quantity": "the lowest temperature at which the film grows, limited or not, in K", "methods_and_checks": ["Our own mean-field simulations of thermal ALD on one face of the film, every 25 °C from 50 to 650 °C, with rate constants from plane-wave DFT: rev-vdW-DF2's structures and vibrations, and each functional's single points. Doses are 10 Pa of the precursor for 2 s and 100 Pa of each co-reactant for 10 s. optB88-vdW is close kin to rev-vdW-DF2, and RPBE has no dispersion, which can give a molecule a false barrier to landing. The model has only the film's own surface and buries free carbon only where a quantity says so, so it can miss the decomposition that ends a real window. It assumes that by-products never return, so that an uphill cycle can run, that a dose of Si or B limits itself, and that just one layer of a compound film can react in a cycle, and mixes freely. It also assumes that H and a co-reactant's own species don't crowd the precursor's, though in DFT's layers they do. Many windows rest on that, so a note gives rev-vdW-DF2's value with shared crowding where it differs. Each cycle has its own list of steps, whose choice can change a carbon-bearing precursor's growth hundreds of times, and decide whether there is any. A full layer can jam, since a step's products need their whole size in it, which can give a false lack of growth. Growth can be very sensitive to those sizes: making one residue 7% smaller cut one cycle's a hundredfold, and giving fragments that differ only in H their own sizes, in place of one, moved some onsets by over 200 K, in several functionals alike. Growth counts as the film's where it's near its composition, the precursor doesn't go on depositing with its residues, and no one foreign solid stays favoured, with over one atom a nm² of its foreign elements on the face, through all the doses (in unlimited growth, the precursor's) of the last cycle, or of most of the last ones where they swing. One usually is after some dose, so a real film may be impure. Growth doesn't count as self-limited where a longer dose of the precursor, or of a co-reactant with Al or Zn, was found to raise the deposit steeply, to several layers. All four functionals put every checked deposition from a halide, a carbonyl or RuO4 too far uphill, by about half of its enthalpy's mean size, so a lack of growth, or etching, may be false even where they agree. This model missed our pass mark against published processes (70% of each outcome right, and temperatures within 50 K, better than guessing their median and 75% in order). So did an earlier version, whose cases guided its changes. It ran at its own doses, on flat faces, and is fitted to no case, but wasn't built blind to any. Growth counted, self-limited or not, at any temperature that the paper tried, unless one foreign solid stayed favoured. The figures are rev-vdW-DF2's. Its new cases are too few for a pass. Of 6 processes that grew the metal, it grew it in 3, but all of those are just old cases with one more dose. In 6 that grew an oxide or a nitride, it grew no metal, but nothing else either. For 7 precursors, its temperatures of decomposition were a mean 219 K from the published ones (42% of the absolute temperature; +162 K with its sign), or 120 K (23%; +40 K) if their carbon can become graphite, against 85 K for guessing their median. Many of the published ones are only upper bounds, and one is disputed. On the old cases, which are no test of the changes, it grew the metal in 19 of the 24 that did (RPBE in 4, and rev-vdW-DF2 in 2 if every adsorbate crowds every other), and wrongly in 3 of the 11 that didn't. It was off by 78 K (16%; +58 K) in 18 lowest reported temperatures of growth, against 47 K for guessing, and by 267 K (50%; +255 K) in 8 of decomposition, or 126 K (24%; +37 K) with graphite, against 86 K. Temperatures outside 50 to 650 °C count as those ends, and without graphite 9 of the 15 precursors didn't decompose below 650 °C. Most of the processes that grew the metal burn the ligands of Ru, Rh or Ir, and none confirms the model's growth from a chloride, or of a silicide or an aluminide. The model also missed our pass mark on published processes for Co, Cu, Ni, Pt, W and four nitrides, with no silicide or aluminide among them. They were listed beforehand, but the model was then changed after runs on closely related cycles, and a few weren't calculated. In rev-vdW-DF2 it grew the metal in 13 of 15 that did (7 if every adsorbate crowds every other, and 4 in RPBE), though two of those were only a Cu precursor's own decomposition. The count stayed at 13 until more of nitrogen's steps were added, which made it 14, but that came after these results had been seen, so the gain is no test. It grew the metal in just 2 of 12 more that had been set aside as poorer tests. It grew a conducting nitride in 2 of 10 that did, and only from 450 °C. Of 28 that gave an oxide, another nitride or nothing, it wrongly grew the conductor in 11 (4 with that crowding), and nothing in 14. With O₂ or O₃ as the only co-reactant, all 12 processes of Co, Cu, Ni and W really gave oxides, but it gave the metal in 7. It was off by a mean 122 K (23% of the absolute temperature; +89 K with its sign) in 11 lowest reported temperatures of growth, most of all on the nitrides, against 79 K for guessing their median. In 11 temperatures of decomposition, many only bounds and none on Cu or Ni, it was off by 264 K (51%; +264 K), or 135 K (26%; +84 K) with graphite, against 66 K. Those figures count as 650 °C the 2 that didn't grow below that, and the 7 that didn't decompose (1 with graphite)."], "members": [{"member": "(CH3)2NNH2", "note": "None up to 923 K in rev-vdW-DF2, r²SCAN+rVV10, optB88-vdW and RPBE. The cycles already deposit from 598 K in rev-vdW-DF2 (solid C) and 573 K in optB88-vdW (solid C), and only the favouring of that solid keeps this from counting. How much of it would form wasn't calculated. The precursor's carbon has no sink in the model's main runs, so any that stays shuts the face, and limits the growth by assumption. A lack of deposition by the precursor alone, or a window's upper end, is therefore no sign that it's stable. In the other limit, if its carbon can also become graphite with no barrier, which may be too easy, the precursor alone first goes on depositing at 300 °C in rev-vdW-DF2. Only bare C atoms and chains become graphite, so any other fragments can jam the face, and delay that by over 100 K."}, {"member": "(CH3)3CNH2", "note": "None up to 923 K in rev-vdW-DF2, r²SCAN+rVV10, optB88-vdW and RPBE. The precursor's carbon has no sink in the model's main runs, so any that stays shuts the face, and limits the growth by assumption. A lack of deposition by the precursor alone, or a window's upper end, is therefore no sign that it's stable. In the other limit, if its carbon can also become graphite with no barrier, which may be too easy, the precursor alone first goes on depositing at 300 °C in rev-vdW-DF2. Only bare C atoms and chains become graphite, so any other fragments can jam the face, and delay that by over 100 K."}, {"member": "Al(CH3)3", "note": "None up to 923 K in rev-vdW-DF2, r²SCAN+rVV10, optB88-vdW and RPBE. The precursor's carbon has no sink in the model's main runs, so any that stays shuts the face, and limits the growth by assumption. A lack of deposition by the precursor alone, or a window's upper end, is therefore no sign that it's stable. In the other limit, if its carbon can also become graphite with no barrier, which may be too easy, the precursor alone first goes on depositing at 300 °C in rev-vdW-DF2. Only bare C atoms and chains become graphite, so any other fragments can jam the face, and delay that by over 100 K."}, {"member": "AlH3(N(CH3)3)", "note": "None up to 923 K in rev-vdW-DF2, r²SCAN+rVV10, optB88-vdW and RPBE. The precursor's carbon has no sink in the model's main runs, so any that stays shuts the face, and limits the growth by assumption. A lack of deposition by the precursor alone, or a window's upper end, is therefore no sign that it's stable. In the other limit, if its carbon can also become graphite with no barrier, which may be too easy, the precursor alone first goes on depositing at 300 °C in rev-vdW-DF2. Only bare C atoms and chains become graphite, so any other fragments can jam the face, and delay that by over 100 K. At 350 °C in r²SCAN+rVV10; 350 °C in optB88-vdW the cycles don't settle, but swing, and their mean is given. Such swings need the model's uniform layer, and may not be real."}, {"member": "B2H6", "note": "None up to 923 K in rev-vdW-DF2, r²SCAN+rVV10, optB88-vdW and RPBE. The precursor's carbon has no sink in the model's main runs, so any that stays shuts the face, and limits the growth by assumption. A lack of deposition by the precursor alone, or a window's upper end, is therefore no sign that it's stable. In the other limit, if its carbon can also become graphite with no barrier, which may be too easy, the precursor alone first goes on depositing at 300 °C in rev-vdW-DF2. Only bare C atoms and chains become graphite, so any other fragments can jam the face, and delay that by over 100 K. Near or below the simulated amounts of B*, DFT's layers rebuild the face or react, so their saturation is unsure, and a real face may go on reacting."}, {"member": "CH3CH(CH3)OH", "note": "None up to 923 K in rev-vdW-DF2, r²SCAN+rVV10, optB88-vdW and RPBE. The cycles already deposit from 848 K in optB88-vdW (solid C), and only the favouring of that solid keeps this from counting. How much of it would form wasn't calculated. With no Hubbard U, rev-vdW-DF2 forms NiO from its elements with a static energy of -1.50 eV, 40% less in size than r²SCAN+rVV10's -2.51, so it may miss an oxide. The precursor's carbon has no sink in the model's main runs, so any that stays shuts the face, and limits the growth by assumption. A lack of deposition by the precursor alone, or a window's upper end, is therefore no sign that it's stable. In the other limit, if its carbon can also become graphite with no barrier, which may be too easy, the precursor alone first goes on depositing at 300 °C in rev-vdW-DF2. Only bare C atoms and chains become graphite, so any other fragments can jam the face, and delay that by over 100 K."}, {"member": "CH3CH2I and then H2", "note": "None up to 923 K in RPBE. With shared crowding, 673 K. At 350 °C rev-vdW-DF2 favours solid C after Ni(Me-amd)2, by 0.99 eV an atom; and C after CH3CH2I, by 1.13 eV an atom. The model keeps such atoms on top, for another dose to remove, so a real film may be less pure, or that solid. The precursor's carbon has no sink in the model's main runs, so any that stays shuts the face, and limits the growth by assumption. A lack of deposition by the precursor alone, or a window's upper end, is therefore no sign that it's stable. In the other limit, if its carbon can also become graphite with no barrier, which may be too easy, the precursor alone first goes on depositing at 300 °C in rev-vdW-DF2. Only bare C atoms and chains become graphite, so any other fragments can jam the face, and delay that by over 100 K.", "rev-vdW-DF2": 548.0, "r²SCAN+rVV10": 573.0, "optB88-vdW": 573.0}, {"member": "CH3CH2OH", "note": "None up to 923 K in rev-vdW-DF2, r²SCAN+rVV10, optB88-vdW and RPBE. The cycles already deposit from 823 K in optB88-vdW (solid C), and only the favouring of that solid keeps this from counting. How much of it would form wasn't calculated. With no Hubbard U, rev-vdW-DF2 forms NiO from its elements with a static energy of -1.50 eV, 40% less in size than r²SCAN+rVV10's -2.51, so it may miss an oxide. The precursor's carbon has no sink in the model's main runs, so any that stays shuts the face, and limits the growth by assumption. A lack of deposition by the precursor alone, or a window's upper end, is therefore no sign that it's stable. In the other limit, if its carbon can also become graphite with no barrier, which may be too easy, the precursor alone first goes on depositing at 300 °C in rev-vdW-DF2. Only bare C atoms and chains become graphite, so any other fragments can jam the face, and delay that by over 100 K."}, {"member": "CH3OH", "note": "None up to 923 K in rev-vdW-DF2, r²SCAN+rVV10, optB88-vdW and RPBE. The cycles already deposit from 848 K in optB88-vdW (solid C), and only the favouring of that solid keeps this from counting. How much of it would form wasn't calculated. With no Hubbard U, rev-vdW-DF2 forms NiO from its elements with a static energy of -1.50 eV, 40% less in size than r²SCAN+rVV10's -2.51, so it may miss an oxide. The precursor's carbon has no sink in the model's main runs, so any that stays shuts the face, and limits the growth by assumption. A lack of deposition by the precursor alone, or a window's upper end, is therefore no sign that it's stable. In the other limit, if its carbon can also become graphite with no barrier, which may be too easy, the precursor alone first goes on depositing at 300 °C in rev-vdW-DF2. Only bare C atoms and chains become graphite, so any other fragments can jam the face, and delay that by over 100 K."}, {"member": "H2", "note": "None up to 923 K in RPBE. With shared crowding, 648 K. At 350 °C rev-vdW-DF2 favours solid C after Ni(Me-amd)2, by 0.99 eV an atom. The model keeps such atoms on top, for another dose to remove, so a real film may be less pure, or that solid. The precursor's carbon has no sink in the model's main runs, so any that stays shuts the face, and limits the growth by assumption. A lack of deposition by the precursor alone, or a window's upper end, is therefore no sign that it's stable. In the other limit, if its carbon can also become graphite with no barrier, which may be too easy, the precursor alone first goes on depositing at 300 °C in rev-vdW-DF2. Only bare C atoms and chains become graphite, so any other fragments can jam the face, and delay that by over 100 K.", "rev-vdW-DF2": 573.0, "r²SCAN+rVV10": 573.0, "optB88-vdW": 573.0}, {"member": "H2O", "note": "None up to 923 K in RPBE. With shared crowding, none. The cycles already deposit from 548 K in rev-vdW-DF2 (solid C), 573 K in r²SCAN+rVV10 (solid C) and 548 K in optB88-vdW (solid C), and only the favouring of that solid keeps this from counting. How much of it would form wasn't calculated. At 375 °C rev-vdW-DF2 favours solid C after Ni(Me-amd)2, by 0.98 eV an atom; and NiO after H2O, by 0.08 eV an atom. The model keeps such atoms on top, for another dose to remove, so a real film may be less pure, or that solid. With no Hubbard U, rev-vdW-DF2 forms NiO from its elements with a static energy of -1.50 eV, 40% less in size than r²SCAN+rVV10's -2.51, so it may miss an oxide. The precursor's carbon has no sink in the model's main runs, so any that stays shuts the face, and limits the growth by assumption. A lack of deposition by the precursor alone, or a window's upper end, is therefore no sign that it's stable. In the other limit, if its carbon can also become graphite with no barrier, which may be too easy, the precursor alone first goes on depositing at 300 °C in rev-vdW-DF2. Only bare C atoms and chains become graphite, so any other fragments can jam the face, and delay that by over 100 K.", "rev-vdW-DF2": 623.0, "r²SCAN+rVV10": 648.0, "optB88-vdW": 623.0}, {"member": "H2O2", "note": "None up to 923 K in RPBE. With shared crowding, none. The cycles already deposit from 423 K in rev-vdW-DF2 (solid C), 498 K in r²SCAN+rVV10 (solid C) and 423 K in optB88-vdW (solid C), and only the favouring of that solid keeps this from counting. How much of it would form wasn't calculated. At 350 °C rev-vdW-DF2 favours solid C after Ni(Me-amd)2, by 0.98 eV an atom; and NiO after H2O2, by 0.11 eV an atom. The model keeps such atoms on top, for another dose to remove, so a real film may be less pure, or that solid. With no Hubbard U, rev-vdW-DF2 forms NiO from its elements with a static energy of -1.50 eV, 40% less in size than r²SCAN+rVV10's -2.51, so it may miss an oxide. The precursor's carbon has no sink in the model's main runs, so any that stays shuts the face, and limits the growth by assumption. A lack of deposition by the precursor alone, or a window's upper end, is therefore no sign that it's stable. In the other limit, if its carbon can also become graphite with no barrier, which may be too easy, the precursor alone first goes on depositing at 300 °C in rev-vdW-DF2. Only bare C atoms and chains become graphite, so any other fragments can jam the face, and delay that by over 100 K.", "rev-vdW-DF2": 573.0, "r²SCAN+rVV10": 573.0, "optB88-vdW": 548.0}, {"member": "HCHO", "note": "None up to 923 K in rev-vdW-DF2, r²SCAN+rVV10, optB88-vdW and RPBE. The cycles already deposit from 573 K in rev-vdW-DF2 (solid C), 648 K in r²SCAN+rVV10 (solid C) and 573 K in optB88-vdW (solid C), and only the favouring of that solid keeps this from counting. How much of it would form wasn't calculated. With no Hubbard U, rev-vdW-DF2 forms NiO from its elements with a static energy of -1.50 eV, 40% less in size than r²SCAN+rVV10's -2.51, so it may miss an oxide. The precursor's carbon has no sink in the model's main runs, so any that stays shuts the face, and limits the growth by assumption. A lack of deposition by the precursor alone, or a window's upper end, is therefore no sign that it's stable. In the other limit, if its carbon can also become graphite with no barrier, which may be too easy, the precursor alone first goes on depositing at 300 °C in rev-vdW-DF2. Only bare C atoms and chains become graphite, so any other fragments can jam the face, and delay that by over 100 K."}, {"member": "HCOOH", "note": "None up to 923 K in RPBE. With shared crowding, 623 K. The cycles already deposit from 573 K in rev-vdW-DF2 (solid C), 573 K in r²SCAN+rVV10 (solid C) and 573 K in optB88-vdW (solid C), and only the favouring of that solid keeps this from counting. How much of it would form wasn't calculated. At 400 °C rev-vdW-DF2 favours solid C after Ni(Me-amd)2, by 1.02 eV an atom. The model keeps such atoms on top, for another dose to remove, so a real film may be less pure, or that solid. With no Hubbard U, rev-vdW-DF2 forms NiO from its elements with a static energy of -1.50 eV, 40% less in size than r²SCAN+rVV10's -2.51, so it may miss an oxide. The precursor's carbon has no sink in the model's main runs, so any that stays shuts the face, and limits the growth by assumption. A lack of deposition by the precursor alone, or a window's upper end, is therefore no sign that it's stable. In the other limit, if its carbon can also become graphite with no barrier, which may be too easy, the precursor alone first goes on depositing at 300 °C in rev-vdW-DF2. Only bare C atoms and chains become graphite, so any other fragments can jam the face, and delay that by over 100 K.", "rev-vdW-DF2": 648.0, "r²SCAN+rVV10": 723.0, "optB88-vdW": 648.0}, {"member": "HI and then H2", "note": "None up to 923 K in optB88-vdW and RPBE. With shared crowding, none. At 325 °C rev-vdW-DF2 favours solid C after Ni(Me-amd)2, by 0.98 eV an atom; and C after HI, by 0.64 eV an atom. The model keeps such atoms on top, for another dose to remove, so a real film may be less pure, or that solid. The precursor's carbon has no sink in the model's main runs, so any that stays shuts the face, and limits the growth by assumption. A lack of deposition by the precursor alone, or a window's upper end, is therefore no sign that it's stable. In the other limit, if its carbon can also become graphite with no barrier, which may be too easy, the precursor alone first goes on depositing at 300 °C in rev-vdW-DF2. Only bare C atoms and chains become graphite, so any other fragments can jam the face, and delay that by over 100 K.", "rev-vdW-DF2": 548.0, "r²SCAN+rVV10": 573.0}, {"member": "N2H4", "note": "None up to 923 K in RPBE. With shared crowding, 648 K. The cycles already deposit from 548 K in rev-vdW-DF2 (solid C), 573 K in r²SCAN+rVV10 (solid C) and 573 K in optB88-vdW (solid C), and only the favouring of that solid keeps this from counting. How much of it would form wasn't calculated. At 375 °C rev-vdW-DF2 favours solid C after Ni(Me-amd)2, by 0.99 eV an atom; and Ni3N (which is unstable to its elements at 300 °C, and so stands for an impure film) after N2H4, by 0.10 eV an atom. The model keeps such atoms on top, for another dose to remove, so a real film may be less pure, or that solid. The precursor's carbon has no sink in the model's main runs, so any that stays shuts the face, and limits the growth by assumption. A lack of deposition by the precursor alone, or a window's upper end, is therefore no sign that it's stable. In the other limit, if its carbon can also become graphite with no barrier, which may be too easy, the precursor alone first goes on depositing at 300 °C in rev-vdW-DF2. Only bare C atoms and chains become graphite, so any other fragments can jam the face, and delay that by over 100 K. Near or below the simulated amounts of N*, DFT's layers rebuild the face or react, so their saturation is unsure, and a real face may go on reacting.", "rev-vdW-DF2": 598.0, "r²SCAN+rVV10": 623.0, "optB88-vdW": 623.0}, {"member": "N2O", "note": "None up to 923 K in RPBE. With shared crowding, none. The cycles already deposit from 423 K in rev-vdW-DF2 (solid C) and 423 K in optB88-vdW (solid C), and only the favouring of that solid keeps this from counting. How much of it would form wasn't calculated. At 350 °C rev-vdW-DF2 favours solid C after Ni(Me-amd)2, by 0.98 eV an atom. The model keeps such atoms on top, for another dose to remove, so a real film may be less pure, or that solid. With no Hubbard U, rev-vdW-DF2 forms NiO from its elements with a static energy of -1.50 eV, 40% less in size than r²SCAN+rVV10's -2.51, so it may miss an oxide. The precursor's carbon has no sink in the model's main runs, so any that stays shuts the face, and limits the growth by assumption. A lack of deposition by the precursor alone, or a window's upper end, is therefore no sign that it's stable. In the other limit, if its carbon can also become graphite with no barrier, which may be too easy, the precursor alone first goes on depositing at 300 °C in rev-vdW-DF2. Only bare C atoms and chains become graphite, so any other fragments can jam the face, and delay that by over 100 K.", "rev-vdW-DF2": 548.0, "r²SCAN+rVV10": 573.0, "optB88-vdW": 573.0}, {"member": "NH3", "note": "None up to 923 K in RPBE. The cycles already deposit from 548 K in rev-vdW-DF2 (solid C), 573 K in r²SCAN+rVV10 (solid C) and 548 K in optB88-vdW (solid C), and only the favouring of that solid keeps this from counting. How much of it would form wasn't calculated. At 375 °C rev-vdW-DF2 favours solid C after Ni(Me-amd)2, by 0.99 eV an atom; and Ni3N (which is unstable to its elements at 300 °C, and so stands for an impure film) after NH3, by 0.04 eV an atom. The model keeps such atoms on top, for another dose to remove, so a real film may be less pure, or that solid. The precursor's carbon has no sink in the model's main runs, so any that stays shuts the face, and limits the growth by assumption. A lack of deposition by the precursor alone, or a window's upper end, is therefore no sign that it's stable. In the other limit, if its carbon can also become graphite with no barrier, which may be too easy, the precursor alone first goes on depositing at 300 °C in rev-vdW-DF2. Only bare C atoms and chains become graphite, so any other fragments can jam the face, and delay that by over 100 K. Near or below the simulated amounts of N*, DFT's layers rebuild the face or react, so their saturation is unsure, and a real face may go on reacting.", "rev-vdW-DF2": 623.0, "r²SCAN+rVV10": 623.0, "optB88-vdW": 598.0}, {"member": "NH3 and then H2", "note": "None up to 923 K in RPBE. With shared crowding, 573 K. At 350 °C rev-vdW-DF2 favours solid C after Ni(Me-amd)2, by 0.99 eV an atom; and Ni3N (which is unstable to its elements at 300 °C, and so stands for an impure film) after NH3, by 0.05 eV an atom. The model keeps such atoms on top, for another dose to remove, so a real film may be less pure, or that solid. The precursor's carbon has no sink in the model's main runs, so any that stays shuts the face, and limits the growth by assumption. A lack of deposition by the precursor alone, or a window's upper end, is therefore no sign that it's stable. In the other limit, if its carbon can also become graphite with no barrier, which may be too easy, the precursor alone first goes on depositing at 300 °C in rev-vdW-DF2. Only bare C atoms and chains become graphite, so any other fragments can jam the face, and delay that by over 100 K.", "rev-vdW-DF2": 548.0, "r²SCAN+rVV10": 573.0, "optB88-vdW": 548.0}, {"member": "O2", "note": "None up to 923 K in RPBE. With shared crowding, none. At 275 °C rev-vdW-DF2 favours solid C after Ni(Me-amd)2, by 1.01 eV an atom; and NiO after O2, by 0.42 eV an atom. The model keeps such atoms on top, for another dose to remove, so a real film may be less pure, or that solid. With O2 or O3 alone, all 12 checked published processes of Co, Cu, Ni and W gave oxides, which can't grow in these cycles, so the growth of metallic Ni is probably false. With no Hubbard U, rev-vdW-DF2 forms NiO from its elements with a static energy of -1.50 eV, 40% less in size than r²SCAN+rVV10's -2.51, so it may miss an oxide. The precursor's carbon has no sink in the model's main runs, so any that stays shuts the face, and limits the growth by assumption. A lack of deposition by the precursor alone, or a window's upper end, is therefore no sign that it's stable. In the other limit, if its carbon can also become graphite with no barrier, which may be too easy, the precursor alone first goes on depositing at 300 °C in rev-vdW-DF2. Only bare C atoms and chains become graphite, so any other fragments can jam the face, and delay that by over 100 K. NiO leaves as fast as its vapour pressure in the model allows at 550 to 650 °C in RPBE. That rate is an upper bound, and the pressure can be several powers of ten off, so any etching, onset or end of growth there is unsure. Near or below the simulated amounts of CN* and O*, DFT's layers rebuild the face or react, so their saturation is unsure, and a real face may go on reacting.", "rev-vdW-DF2": 423.0, "r²SCAN+rVV10": 573.0, "optB88-vdW": 448.0}, {"member": "O2 and then CH3OH", "note": "None up to 923 K in RPBE. With shared crowding, none. The cycles already deposit from 423 K in optB88-vdW (solid NiO), and only the favouring of that solid keeps this from counting. How much of it would form wasn't calculated. At 275 °C rev-vdW-DF2 favours solid C after Ni(Me-amd)2, by 0.95 eV an atom; and NiO after O2, by 0.42 eV an atom; and C after CH3OH, by 0.61 eV an atom. The model keeps such atoms on top, for another dose to remove, so a real film may be less pure, or that solid. With no Hubbard U, rev-vdW-DF2 forms NiO from its elements with a static energy of -1.50 eV, 40% less in size than r²SCAN+rVV10's -2.51, so it may miss an oxide. The precursor's carbon has no sink in the model's main runs, so any that stays shuts the face, and limits the growth by assumption. A lack of deposition by the precursor alone, or a window's upper end, is therefore no sign that it's stable. In the other limit, if its carbon can also become graphite with no barrier, which may be too easy, the precursor alone first goes on depositing at 300 °C in rev-vdW-DF2. Only bare C atoms and chains become graphite, so any other fragments can jam the face, and delay that by over 100 K. NiO leaves as fast as its vapour pressure in the model allows at 550 to 650 °C in RPBE. That rate is an upper bound, and the pressure can be several powers of ten off, so any etching, onset or end of growth there is unsure. Near or below the simulated amounts of CN* and O*, DFT's layers rebuild the face or react, so their saturation is unsure, and a real face may go on reacting.", "rev-vdW-DF2": 423.0, "r²SCAN+rVV10": 573.0, "optB88-vdW": 448.0}, {"member": "O2 and then H2", "note": "None up to 923 K in RPBE. With shared crowding, 548 K. The cycles already deposit from 398 K in rev-vdW-DF2 (solid C) and 398 K in optB88-vdW (solid C), and only the favouring of that solid keeps this from counting. How much of it would form wasn't calculated. At 275 °C rev-vdW-DF2 favours solid C after Ni(Me-amd)2, by 0.73 eV an atom; and NiO after O2, by 0.42 eV an atom. The model keeps such atoms on top, for another dose to remove, so a real film may be less pure, or that solid. With no Hubbard U, rev-vdW-DF2 forms NiO from its elements with a static energy of -1.50 eV, 40% less in size than r²SCAN+rVV10's -2.51, so it may miss an oxide. The precursor's carbon has no sink in the model's main runs, so any that stays shuts the face, and limits the growth by assumption. A lack of deposition by the precursor alone, or a window's upper end, is therefore no sign that it's stable. In the other limit, if its carbon can also become graphite with no barrier, which may be too easy, the precursor alone first goes on depositing at 300 °C in rev-vdW-DF2. Only bare C atoms and chains become graphite, so any other fragments can jam the face, and delay that by over 100 K. NiO leaves as fast as its vapour pressure in the model allows at 550 to 650 °C in RPBE. That rate is an upper bound, and the pressure can be several powers of ten off, so any etching, onset or end of growth there is unsure. At 100 and 150 °C in r²SCAN+rVV10 the cycles don't settle, but swing, and their mean is given. Such swings need the model's uniform layer, and may not be real.", "rev-vdW-DF2": 423.0, "r²SCAN+rVV10": 423.0, "optB88-vdW": 423.0}, {"member": "O2 and then NH3", "note": "None up to 923 K in RPBE. With shared crowding, 673 K. The cycles already deposit from 423 K in optB88-vdW (solid NiO), and only the favouring of that solid keeps this from counting. How much of it would form wasn't calculated. At 275 °C rev-vdW-DF2 favours solid C after Ni(Me-amd)2, by 1.01 eV an atom; and NiO after O2, by 0.42 eV an atom; and NiO after NH3, by 0.14 eV an atom. The model keeps such atoms on top, for another dose to remove, so a real film may be less pure, or that solid. With no Hubbard U, rev-vdW-DF2 forms NiO from its elements with a static energy of -1.50 eV, 40% less in size than r²SCAN+rVV10's -2.51, so it may miss an oxide. The precursor's carbon has no sink in the model's main runs, so any that stays shuts the face, and limits the growth by assumption. A lack of deposition by the precursor alone, or a window's upper end, is therefore no sign that it's stable. In the other limit, if its carbon can also become graphite with no barrier, which may be too easy, the precursor alone first goes on depositing at 300 °C in rev-vdW-DF2. Only bare C atoms and chains become graphite, so any other fragments can jam the face, and delay that by over 100 K. NiO leaves as fast as its vapour pressure in the model allows at 550 to 650 °C in RPBE. That rate is an upper bound, and the pressure can be several powers of ten off, so any etching, onset or end of growth there is unsure. Near or below the simulated amounts of CN* and O*, DFT's layers rebuild the face or react, so their saturation is unsure, and a real face may go on reacting.", "rev-vdW-DF2": 423.0, "r²SCAN+rVV10": 548.0, "optB88-vdW": 448.0}, {"member": "O3", "note": "None up to 923 K in RPBE. With shared crowding, none. At 275 °C rev-vdW-DF2 favours solid C after Ni(Me-amd)2, by 1.01 eV an atom; and NiO after O3, by 0.46 eV an atom. The model keeps such atoms on top, for another dose to remove, so a real film may be less pure, or that solid. With O2 or O3 alone, all 12 checked published processes of Co, Cu, Ni and W gave oxides, which can't grow in these cycles, so the growth of metallic Ni is probably false. With no Hubbard U, rev-vdW-DF2 forms NiO from its elements with a static energy of -1.50 eV, 40% less in size than r²SCAN+rVV10's -2.51, so it may miss an oxide. The precursor's carbon has no sink in the model's main runs, so any that stays shuts the face, and limits the growth by assumption. A lack of deposition by the precursor alone, or a window's upper end, is therefore no sign that it's stable. In the other limit, if its carbon can also become graphite with no barrier, which may be too easy, the precursor alone first goes on depositing at 300 °C in rev-vdW-DF2. Only bare C atoms and chains become graphite, so any other fragments can jam the face, and delay that by over 100 K. NiO leaves as fast as its vapour pressure in the model allows at 550 to 650 °C in RPBE. That rate is an upper bound, and the pressure can be several powers of ten off, so any etching, onset or end of growth there is unsure. Near or below the simulated amounts of CN* and O*, DFT's layers rebuild the face or react, so their saturation is unsure, and a real face may go on reacting.", "rev-vdW-DF2": 423.0, "r²SCAN+rVV10": 573.0, "optB88-vdW": 448.0}, {"member": "O3 and then H2", "note": "None up to 923 K in RPBE. With shared crowding, 548 K. The cycles already deposit from 398 K in rev-vdW-DF2 (solid C) and 398 K in optB88-vdW (solid C), and only the favouring of that solid keeps this from counting. How much of it would form wasn't calculated. At 275 °C rev-vdW-DF2 favours solid C after Ni(Me-amd)2, by 0.73 eV an atom; and NiO after O3, by 0.46 eV an atom. The model keeps such atoms on top, for another dose to remove, so a real film may be less pure, or that solid. With no Hubbard U, rev-vdW-DF2 forms NiO from its elements with a static energy of -1.50 eV, 40% less in size than r²SCAN+rVV10's -2.51, so it may miss an oxide. The precursor's carbon has no sink in the model's main runs, so any that stays shuts the face, and limits the growth by assumption. A lack of deposition by the precursor alone, or a window's upper end, is therefore no sign that it's stable. In the other limit, if its carbon can also become graphite with no barrier, which may be too easy, the precursor alone first goes on depositing at 300 °C in rev-vdW-DF2. Only bare C atoms and chains become graphite, so any other fragments can jam the face, and delay that by over 100 K. NiO leaves as fast as its vapour pressure in the model allows at 550 to 650 °C in RPBE. That rate is an upper bound, and the pressure can be several powers of ten off, so any etching, onset or end of growth there is unsure. At 100 and 150 °C in r²SCAN+rVV10 the cycles don't settle, but swing, and their mean is given. Such swings need the model's uniform layer, and may not be real.", "rev-vdW-DF2": 423.0, "r²SCAN+rVV10": 423.0, "optB88-vdW": 423.0}, {"member": "Si2H6", "note": "None up to 923 K in rev-vdW-DF2, r²SCAN+rVV10, optB88-vdW and RPBE. The precursor's carbon has no sink in the model's main runs, so any that stays shuts the face, and limits the growth by assumption. A lack of deposition by the precursor alone, or a window's upper end, is therefore no sign that it's stable. In the other limit, if its carbon can also become graphite with no barrier, which may be too easy, the precursor alone first goes on depositing at 300 °C in rev-vdW-DF2. Only bare C atoms and chains become graphite, so any other fragments can jam the face, and delay that by over 100 K."}, {"member": "SiH(CH3)3", "note": "None up to 923 K in rev-vdW-DF2, r²SCAN+rVV10, optB88-vdW and RPBE. The precursor's carbon has no sink in the model's main runs, so any that stays shuts the face, and limits the growth by assumption. A lack of deposition by the precursor alone, or a window's upper end, is therefore no sign that it's stable. In the other limit, if its carbon can also become graphite with no barrier, which may be too easy, the precursor alone first goes on depositing at 300 °C in rev-vdW-DF2. Only bare C atoms and chains become graphite, so any other fragments can jam the face, and delay that by over 100 K."}, {"member": "SiH4", "note": "None up to 923 K in rev-vdW-DF2, r²SCAN+rVV10, optB88-vdW and RPBE. The precursor's carbon has no sink in the model's main runs, so any that stays shuts the face, and limits the growth by assumption. A lack of deposition by the precursor alone, or a window's upper end, is therefore no sign that it's stable. In the other limit, if its carbon can also become graphite with no barrier, which may be too easy, the precursor alone first goes on depositing at 300 °C in rev-vdW-DF2. Only bare C atoms and chains become graphite, so any other fragments can jam the face, and delay that by over 100 K."}, {"member": "Zn(C2H5)2", "note": "None up to 923 K in rev-vdW-DF2, r²SCAN+rVV10, optB88-vdW and RPBE. The precursor's carbon has no sink in the model's main runs, so any that stays shuts the face, and limits the growth by assumption. A lack of deposition by the precursor alone, or a window's upper end, is therefore no sign that it's stable. In the other limit, if its carbon can also become graphite with no barrier, which may be too easy, the precursor alone first goes on depositing at 300 °C in rev-vdW-DF2. Only bare C atoms and chains become graphite, so any other fragments can jam the face, and delay that by over 100 K. Zn leaves as fast as its vapour pressure in the model allows at 50 to 150 °C in rev-vdW-DF2; 200 to 650 °C in r²SCAN+rVV10; 50 to 100 °C in optB88-vdW. That rate is an upper bound, and the pressure can be several powers of ten off, so any etching, onset or end of growth there is unsure."}, {"member": "chd", "note": "None up to 923 K in rev-vdW-DF2, r²SCAN+rVV10, optB88-vdW and RPBE. The cycles already deposit from 573 K in rev-vdW-DF2 (solid C), 573 K in r²SCAN+rVV10 (solid C) and 573 K in optB88-vdW (solid C), and only the favouring of that solid keeps this from counting. How much of it would form wasn't calculated. The precursor's carbon has no sink in the model's main runs, so any that stays shuts the face, and limits the growth by assumption. A lack of deposition by the precursor alone, or a window's upper end, is therefore no sign that it's stable. In the other limit, if its carbon can also become graphite with no barrier, which may be too easy, the precursor alone first goes on depositing at 300 °C in rev-vdW-DF2. Only bare C atoms and chains become graphite, so any other fragments can jam the face, and delay that by over 100 K."}], "agreement": {"margin": 25.0, "all methods": {"on_each_member's_sign": {"agree": 16, "disagree": 0}, "on_each_pair's_order": {"agree": 55, "disagree": 0, "too_close_to_tell": 65}}, "r²SCAN+rVV10 against rev-vdW-DF2": {"on_each_member's_sign": {"agree": 16, "disagree": 0}, "on_each_pair's_order": {"agree": 59, "disagree": 0, "too_close_to_tell": 61}, "mean_difference": 50.0, "mean_absolute_difference_as_percent_of_the_mean_size": 9.6, "mean_absolute_difference_in_changes_between_members_as_percent_of_their_mean_size": 64.9}, "optB88-vdW against rev-vdW-DF2": {"on_each_member's_sign": {"agree": 15, "disagree": 0}, "on_each_pair's_order": {"agree": 69, "disagree": 0, "too_close_to_tell": 36}, "mean_difference": 8.33, "mean_absolute_difference_as_percent_of_the_mean_size": 2.9, "mean_absolute_difference_in_changes_between_members_as_percent_of_their_mean_size": 19.6}}}, {"quantity": "the width of the film's window of self-limited growth up to 400 °C, in K (25 for each temperature in it)", "methods_and_checks": ["Our own mean-field simulations of thermal ALD on one face of the film, every 25 °C from 50 to 650 °C, with rate constants from plane-wave DFT: rev-vdW-DF2's structures and vibrations, and each functional's single points. Doses are 10 Pa of the precursor for 2 s and 100 Pa of each co-reactant for 10 s. optB88-vdW is close kin to rev-vdW-DF2, and RPBE has no dispersion, which can give a molecule a false barrier to landing. The model has only the film's own surface and buries free carbon only where a quantity says so, so it can miss the decomposition that ends a real window. It assumes that by-products never return, so that an uphill cycle can run, that a dose of Si or B limits itself, and that just one layer of a compound film can react in a cycle, and mixes freely. It also assumes that H and a co-reactant's own species don't crowd the precursor's, though in DFT's layers they do. Many windows rest on that, so a note gives rev-vdW-DF2's value with shared crowding where it differs. Each cycle has its own list of steps, whose choice can change a carbon-bearing precursor's growth hundreds of times, and decide whether there is any. A full layer can jam, since a step's products need their whole size in it, which can give a false lack of growth. Growth can be very sensitive to those sizes: making one residue 7% smaller cut one cycle's a hundredfold, and giving fragments that differ only in H their own sizes, in place of one, moved some onsets by over 200 K, in several functionals alike. Growth counts as the film's where it's near its composition, the precursor doesn't go on depositing with its residues, and no one foreign solid stays favoured, with over one atom a nm² of its foreign elements on the face, through all the doses (in unlimited growth, the precursor's) of the last cycle, or of most of the last ones where they swing. One usually is after some dose, so a real film may be impure. Growth doesn't count as self-limited where a longer dose of the precursor, or of a co-reactant with Al or Zn, was found to raise the deposit steeply, to several layers. All four functionals put every checked deposition from a halide, a carbonyl or RuO4 too far uphill, by about half of its enthalpy's mean size, so a lack of growth, or etching, may be false even where they agree. This model missed our pass mark against published processes (70% of each outcome right, and temperatures within 50 K, better than guessing their median and 75% in order). So did an earlier version, whose cases guided its changes. It ran at its own doses, on flat faces, and is fitted to no case, but wasn't built blind to any. Growth counted, self-limited or not, at any temperature that the paper tried, unless one foreign solid stayed favoured. The figures are rev-vdW-DF2's. Its new cases are too few for a pass. Of 6 processes that grew the metal, it grew it in 3, but all of those are just old cases with one more dose. In 6 that grew an oxide or a nitride, it grew no metal, but nothing else either. For 7 precursors, its temperatures of decomposition were a mean 219 K from the published ones (42% of the absolute temperature; +162 K with its sign), or 120 K (23%; +40 K) if their carbon can become graphite, against 85 K for guessing their median. Many of the published ones are only upper bounds, and one is disputed. On the old cases, which are no test of the changes, it grew the metal in 19 of the 24 that did (RPBE in 4, and rev-vdW-DF2 in 2 if every adsorbate crowds every other), and wrongly in 3 of the 11 that didn't. It was off by 78 K (16%; +58 K) in 18 lowest reported temperatures of growth, against 47 K for guessing, and by 267 K (50%; +255 K) in 8 of decomposition, or 126 K (24%; +37 K) with graphite, against 86 K. Temperatures outside 50 to 650 °C count as those ends, and without graphite 9 of the 15 precursors didn't decompose below 650 °C. Most of the processes that grew the metal burn the ligands of Ru, Rh or Ir, and none confirms the model's growth from a chloride, or of a silicide or an aluminide. The model also missed our pass mark on published processes for Co, Cu, Ni, Pt, W and four nitrides, with no silicide or aluminide among them. They were listed beforehand, but the model was then changed after runs on closely related cycles, and a few weren't calculated. In rev-vdW-DF2 it grew the metal in 13 of 15 that did (7 if every adsorbate crowds every other, and 4 in RPBE), though two of those were only a Cu precursor's own decomposition. The count stayed at 13 until more of nitrogen's steps were added, which made it 14, but that came after these results had been seen, so the gain is no test. It grew the metal in just 2 of 12 more that had been set aside as poorer tests. It grew a conducting nitride in 2 of 10 that did, and only from 450 °C. Of 28 that gave an oxide, another nitride or nothing, it wrongly grew the conductor in 11 (4 with that crowding), and nothing in 14. With O₂ or O₃ as the only co-reactant, all 12 processes of Co, Cu, Ni and W really gave oxides, but it gave the metal in 7. It was off by a mean 122 K (23% of the absolute temperature; +89 K with its sign) in 11 lowest reported temperatures of growth, most of all on the nitrides, against 79 K for guessing their median. In 11 temperatures of decomposition, many only bounds and none on Cu or Ni, it was off by 264 K (51%; +264 K), or 135 K (26%; +84 K) with graphite, against 66 K. Those figures count as 650 °C the 2 that didn't grow below that, and the 7 that didn't decompose (1 with graphite)."], "members": [{"member": "(CH3)2NNH2", "note": "The precursor's carbon has no sink in the model's main runs, so any that stays shuts the face, and limits the growth by assumption. A lack of deposition by the precursor alone, or a window's upper end, is therefore no sign that it's stable. In the other limit, if its carbon can also become graphite with no barrier, which may be too easy, the precursor alone first goes on depositing at 300 °C in rev-vdW-DF2. Only bare C atoms and chains become graphite, so any other fragments can jam the face, and delay that by over 100 K.", "rev-vdW-DF2": 0.0, "r²SCAN+rVV10": 0.0, "optB88-vdW": 0.0, "RPBE": 0.0}, {"member": "(CH3)3CNH2", "note": "The precursor's carbon has no sink in the model's main runs, so any that stays shuts the face, and limits the growth by assumption. A lack of deposition by the precursor alone, or a window's upper end, is therefore no sign that it's stable. In the other limit, if its carbon can also become graphite with no barrier, which may be too easy, the precursor alone first goes on depositing at 300 °C in rev-vdW-DF2. Only bare C atoms and chains become graphite, so any other fragments can jam the face, and delay that by over 100 K.", "rev-vdW-DF2": 0.0, "r²SCAN+rVV10": 0.0, "optB88-vdW": 0.0, "RPBE": 0.0}, {"member": "Al(CH3)3", "note": "The precursor's carbon has no sink in the model's main runs, so any that stays shuts the face, and limits the growth by assumption. A lack of deposition by the precursor alone, or a window's upper end, is therefore no sign that it's stable. In the other limit, if its carbon can also become graphite with no barrier, which may be too easy, the precursor alone first goes on depositing at 300 °C in rev-vdW-DF2. Only bare C atoms and chains become graphite, so any other fragments can jam the face, and delay that by over 100 K.", "rev-vdW-DF2": 0.0, "r²SCAN+rVV10": 0.0, "optB88-vdW": 0.0, "RPBE": 0.0}, {"member": "AlH3(N(CH3)3)", "note": "The precursor's carbon has no sink in the model's main runs, so any that stays shuts the face, and limits the growth by assumption. A lack of deposition by the precursor alone, or a window's upper end, is therefore no sign that it's stable. In the other limit, if its carbon can also become graphite with no barrier, which may be too easy, the precursor alone first goes on depositing at 300 °C in rev-vdW-DF2. Only bare C atoms and chains become graphite, so any other fragments can jam the face, and delay that by over 100 K. At 350 °C in r²SCAN+rVV10; 350 °C in optB88-vdW the cycles don't settle, but swing, and their mean is given. Such swings need the model's uniform layer, and may not be real.", "rev-vdW-DF2": 0.0, "r²SCAN+rVV10": 0.0, "optB88-vdW": 0.0, "RPBE": 0.0}, {"member": "B2H6", "note": "The precursor's carbon has no sink in the model's main runs, so any that stays shuts the face, and limits the growth by assumption. A lack of deposition by the precursor alone, or a window's upper end, is therefore no sign that it's stable. In the other limit, if its carbon can also become graphite with no barrier, which may be too easy, the precursor alone first goes on depositing at 300 °C in rev-vdW-DF2. Only bare C atoms and chains become graphite, so any other fragments can jam the face, and delay that by over 100 K. Near or below the simulated amounts of B*, DFT's layers rebuild the face or react, so their saturation is unsure, and a real face may go on reacting.", "rev-vdW-DF2": 0.0, "r²SCAN+rVV10": 0.0, "optB88-vdW": 0.0, "RPBE": 0.0}, {"member": "CH3CH(CH3)OH", "note": "With no Hubbard U, rev-vdW-DF2 forms NiO from its elements with a static energy of -1.50 eV, 40% less in size than r²SCAN+rVV10's -2.51, so it may miss an oxide. The precursor's carbon has no sink in the model's main runs, so any that stays shuts the face, and limits the growth by assumption. A lack of deposition by the precursor alone, or a window's upper end, is therefore no sign that it's stable. In the other limit, if its carbon can also become graphite with no barrier, which may be too easy, the precursor alone first goes on depositing at 300 °C in rev-vdW-DF2. Only bare C atoms and chains become graphite, so any other fragments can jam the face, and delay that by over 100 K.", "rev-vdW-DF2": 0.0, "r²SCAN+rVV10": 0.0, "optB88-vdW": 0.0, "RPBE": 0.0}, {"member": "CH3CH2I and then H2", "note": "With shared crowding, 25 K. The precursor's own deposition leaves 25 K of rev-vdW-DF2's window if its carbon can also become graphite with no barrier. At 350 °C rev-vdW-DF2 favours solid C after Ni(Me-amd)2, by 0.99 eV an atom; and C after CH3CH2I, by 1.13 eV an atom. The model keeps such atoms on top, for another dose to remove, so a real film may be less pure, or that solid. The precursor's carbon has no sink in the model's main runs, so any that stays shuts the face, and limits the growth by assumption. A lack of deposition by the precursor alone, or a window's upper end, is therefore no sign that it's stable. In the other limit, if its carbon can also become graphite with no barrier, which may be too easy, the precursor alone first goes on depositing at 300 °C in rev-vdW-DF2. Only bare C atoms and chains become graphite, so any other fragments can jam the face, and delay that by over 100 K.", "rev-vdW-DF2": 150.0, "r²SCAN+rVV10": 125.0, "optB88-vdW": 125.0, "RPBE": 0.0}, {"member": "CH3CH2OH", "note": "With no Hubbard U, rev-vdW-DF2 forms NiO from its elements with a static energy of -1.50 eV, 40% less in size than r²SCAN+rVV10's -2.51, so it may miss an oxide. The precursor's carbon has no sink in the model's main runs, so any that stays shuts the face, and limits the growth by assumption. A lack of deposition by the precursor alone, or a window's upper end, is therefore no sign that it's stable. In the other limit, if its carbon can also become graphite with no barrier, which may be too easy, the precursor alone first goes on depositing at 300 °C in rev-vdW-DF2. Only bare C atoms and chains become graphite, so any other fragments can jam the face, and delay that by over 100 K.", "rev-vdW-DF2": 0.0, "r²SCAN+rVV10": 0.0, "optB88-vdW": 0.0, "RPBE": 0.0}, {"member": "CH3OH", "note": "With no Hubbard U, rev-vdW-DF2 forms NiO from its elements with a static energy of -1.50 eV, 40% less in size than r²SCAN+rVV10's -2.51, so it may miss an oxide. The precursor's carbon has no sink in the model's main runs, so any that stays shuts the face, and limits the growth by assumption. A lack of deposition by the precursor alone, or a window's upper end, is therefore no sign that it's stable. In the other limit, if its carbon can also become graphite with no barrier, which may be too easy, the precursor alone first goes on depositing at 300 °C in rev-vdW-DF2. Only bare C atoms and chains become graphite, so any other fragments can jam the face, and delay that by over 100 K.", "rev-vdW-DF2": 0.0, "r²SCAN+rVV10": 0.0, "optB88-vdW": 0.0, "RPBE": 0.0}, {"member": "H2", "note": "With shared crowding, 50 K. The precursor's own deposition leaves 0 K of rev-vdW-DF2's window if its carbon can also become graphite with no barrier. At 350 °C rev-vdW-DF2 favours solid C after Ni(Me-amd)2, by 0.99 eV an atom. The model keeps such atoms on top, for another dose to remove, so a real film may be less pure, or that solid. The precursor's carbon has no sink in the model's main runs, so any that stays shuts the face, and limits the growth by assumption. A lack of deposition by the precursor alone, or a window's upper end, is therefore no sign that it's stable. In the other limit, if its carbon can also become graphite with no barrier, which may be too easy, the precursor alone first goes on depositing at 300 °C in rev-vdW-DF2. Only bare C atoms and chains become graphite, so any other fragments can jam the face, and delay that by over 100 K.", "rev-vdW-DF2": 125.0, "r²SCAN+rVV10": 125.0, "optB88-vdW": 125.0, "RPBE": 0.0}, {"member": "H2O", "note": "With shared crowding, 0 K. The precursor's own deposition leaves 0 K of rev-vdW-DF2's window if its carbon can also become graphite with no barrier. At 375 °C rev-vdW-DF2 favours solid C after Ni(Me-amd)2, by 0.98 eV an atom; and NiO after H2O, by 0.08 eV an atom. The model keeps such atoms on top, for another dose to remove, so a real film may be less pure, or that solid. With no Hubbard U, rev-vdW-DF2 forms NiO from its elements with a static energy of -1.50 eV, 40% less in size than r²SCAN+rVV10's -2.51, so it may miss an oxide. The precursor's carbon has no sink in the model's main runs, so any that stays shuts the face, and limits the growth by assumption. A lack of deposition by the precursor alone, or a window's upper end, is therefore no sign that it's stable. In the other limit, if its carbon can also become graphite with no barrier, which may be too easy, the precursor alone first goes on depositing at 300 °C in rev-vdW-DF2. Only bare C atoms and chains become graphite, so any other fragments can jam the face, and delay that by over 100 K.", "rev-vdW-DF2": 75.0, "r²SCAN+rVV10": 50.0, "optB88-vdW": 75.0, "RPBE": 0.0}, {"member": "H2O2", "note": "With shared crowding, 0 K. The precursor's own deposition leaves 25 K of rev-vdW-DF2's window if its carbon can also become graphite with no barrier. At 350 °C rev-vdW-DF2 favours solid C after Ni(Me-amd)2, by 0.98 eV an atom; and NiO after H2O2, by 0.11 eV an atom. The model keeps such atoms on top, for another dose to remove, so a real film may be less pure, or that solid. With no Hubbard U, rev-vdW-DF2 forms NiO from its elements with a static energy of -1.50 eV, 40% less in size than r²SCAN+rVV10's -2.51, so it may miss an oxide. The precursor's carbon has no sink in the model's main runs, so any that stays shuts the face, and limits the growth by assumption. A lack of deposition by the precursor alone, or a window's upper end, is therefore no sign that it's stable. In the other limit, if its carbon can also become graphite with no barrier, which may be too easy, the precursor alone first goes on depositing at 300 °C in rev-vdW-DF2. Only bare C atoms and chains become graphite, so any other fragments can jam the face, and delay that by over 100 K.", "rev-vdW-DF2": 125.0, "r²SCAN+rVV10": 125.0, "optB88-vdW": 150.0, "RPBE": 0.0}, {"member": "HCHO", "note": "With no Hubbard U, rev-vdW-DF2 forms NiO from its elements with a static energy of -1.50 eV, 40% less in size than r²SCAN+rVV10's -2.51, so it may miss an oxide. The precursor's carbon has no sink in the model's main runs, so any that stays shuts the face, and limits the growth by assumption. A lack of deposition by the precursor alone, or a window's upper end, is therefore no sign that it's stable. In the other limit, if its carbon can also become graphite with no barrier, which may be too easy, the precursor alone first goes on depositing at 300 °C in rev-vdW-DF2. Only bare C atoms and chains become graphite, so any other fragments can jam the face, and delay that by over 100 K.", "rev-vdW-DF2": 0.0, "r²SCAN+rVV10": 0.0, "optB88-vdW": 0.0, "RPBE": 0.0}, {"member": "HCOOH", "note": "With shared crowding, 75 K. The precursor's own deposition leaves 0 K of rev-vdW-DF2's window if its carbon can also become graphite with no barrier. At 400 °C rev-vdW-DF2 favours solid C after Ni(Me-amd)2, by 1.02 eV an atom. The model keeps such atoms on top, for another dose to remove, so a real film may be less pure, or that solid. With no Hubbard U, rev-vdW-DF2 forms NiO from its elements with a static energy of -1.50 eV, 40% less in size than r²SCAN+rVV10's -2.51, so it may miss an oxide. The precursor's carbon has no sink in the model's main runs, so any that stays shuts the face, and limits the growth by assumption. A lack of deposition by the precursor alone, or a window's upper end, is therefore no sign that it's stable. In the other limit, if its carbon can also become graphite with no barrier, which may be too easy, the precursor alone first goes on depositing at 300 °C in rev-vdW-DF2. Only bare C atoms and chains become graphite, so any other fragments can jam the face, and delay that by over 100 K.", "rev-vdW-DF2": 50.0, "r²SCAN+rVV10": 0.0, "optB88-vdW": 50.0, "RPBE": 0.0}, {"member": "HI and then H2", "note": "With shared crowding, 0 K. The precursor's own deposition leaves 25 K of rev-vdW-DF2's window if its carbon can also become graphite with no barrier. At 325 °C rev-vdW-DF2 favours solid C after Ni(Me-amd)2, by 0.98 eV an atom; and C after HI, by 0.64 eV an atom. The model keeps such atoms on top, for another dose to remove, so a real film may be less pure, or that solid. The precursor's carbon has no sink in the model's main runs, so any that stays shuts the face, and limits the growth by assumption. A lack of deposition by the precursor alone, or a window's upper end, is therefore no sign that it's stable. In the other limit, if its carbon can also become graphite with no barrier, which may be too easy, the precursor alone first goes on depositing at 300 °C in rev-vdW-DF2. Only bare C atoms and chains become graphite, so any other fragments can jam the face, and delay that by over 100 K.", "rev-vdW-DF2": 125.0, "r²SCAN+rVV10": 100.0, "optB88-vdW": 0.0, "RPBE": 0.0}, {"member": "N2H4", "note": "With shared crowding, 50 K. The precursor's own deposition leaves 0 K of rev-vdW-DF2's window if its carbon can also become graphite with no barrier. At 375 °C rev-vdW-DF2 favours solid C after Ni(Me-amd)2, by 0.99 eV an atom; and Ni3N (which is unstable to its elements at 300 °C, and so stands for an impure film) after N2H4, by 0.10 eV an atom. The model keeps such atoms on top, for another dose to remove, so a real film may be less pure, or that solid. The precursor's carbon has no sink in the model's main runs, so any that stays shuts the face, and limits the growth by assumption. A lack of deposition by the precursor alone, or a window's upper end, is therefore no sign that it's stable. In the other limit, if its carbon can also become graphite with no barrier, which may be too easy, the precursor alone first goes on depositing at 300 °C in rev-vdW-DF2. Only bare C atoms and chains become graphite, so any other fragments can jam the face, and delay that by over 100 K. Near or below the simulated amounts of N*, DFT's layers rebuild the face or react, so their saturation is unsure, and a real face may go on reacting.", "rev-vdW-DF2": 100.0, "r²SCAN+rVV10": 75.0, "optB88-vdW": 75.0, "RPBE": 0.0}, {"member": "N2O", "note": "With shared crowding, 0 K. The precursor's own deposition leaves 50 K of rev-vdW-DF2's window if its carbon can also become graphite with no barrier. At 350 °C rev-vdW-DF2 favours solid C after Ni(Me-amd)2, by 0.98 eV an atom. The model keeps such atoms on top, for another dose to remove, so a real film may be less pure, or that solid. With no Hubbard U, rev-vdW-DF2 forms NiO from its elements with a static energy of -1.50 eV, 40% less in size than r²SCAN+rVV10's -2.51, so it may miss an oxide. The precursor's carbon has no sink in the model's main runs, so any that stays shuts the face, and limits the growth by assumption. A lack of deposition by the precursor alone, or a window's upper end, is therefore no sign that it's stable. In the other limit, if its carbon can also become graphite with no barrier, which may be too easy, the precursor alone first goes on depositing at 300 °C in rev-vdW-DF2. Only bare C atoms and chains become graphite, so any other fragments can jam the face, and delay that by over 100 K.", "rev-vdW-DF2": 150.0, "r²SCAN+rVV10": 125.0, "optB88-vdW": 125.0, "RPBE": 0.0}, {"member": "NH3", "note": "The precursor's own deposition leaves 0 K of rev-vdW-DF2's window if its carbon can also become graphite with no barrier. At 375 °C rev-vdW-DF2 favours solid C after Ni(Me-amd)2, by 0.99 eV an atom; and Ni3N (which is unstable to its elements at 300 °C, and so stands for an impure film) after NH3, by 0.04 eV an atom. The model keeps such atoms on top, for another dose to remove, so a real film may be less pure, or that solid. The precursor's carbon has no sink in the model's main runs, so any that stays shuts the face, and limits the growth by assumption. A lack of deposition by the precursor alone, or a window's upper end, is therefore no sign that it's stable. In the other limit, if its carbon can also become graphite with no barrier, which may be too easy, the precursor alone first goes on depositing at 300 °C in rev-vdW-DF2. Only bare C atoms and chains become graphite, so any other fragments can jam the face, and delay that by over 100 K. Near or below the simulated amounts of N*, DFT's layers rebuild the face or react, so their saturation is unsure, and a real face may go on reacting.", "rev-vdW-DF2": 75.0, "r²SCAN+rVV10": 75.0, "optB88-vdW": 100.0, "RPBE": 0.0}, {"member": "NH3 and then H2", "note": "With shared crowding, 125 K. The precursor's own deposition leaves 25 K of rev-vdW-DF2's window if its carbon can also become graphite with no barrier. At 350 °C rev-vdW-DF2 favours solid C after Ni(Me-amd)2, by 0.99 eV an atom; and Ni3N (which is unstable to its elements at 300 °C, and so stands for an impure film) after NH3, by 0.05 eV an atom. The model keeps such atoms on top, for another dose to remove, so a real film may be less pure, or that solid. The precursor's carbon has no sink in the model's main runs, so any that stays shuts the face, and limits the growth by assumption. A lack of deposition by the precursor alone, or a window's upper end, is therefore no sign that it's stable. In the other limit, if its carbon can also become graphite with no barrier, which may be too easy, the precursor alone first goes on depositing at 300 °C in rev-vdW-DF2. Only bare C atoms and chains become graphite, so any other fragments can jam the face, and delay that by over 100 K.", "rev-vdW-DF2": 150.0, "r²SCAN+rVV10": 125.0, "optB88-vdW": 150.0, "RPBE": 0.0}, {"member": "O2", "note": "With shared crowding, 0 K. The precursor's own deposition leaves 175 K of rev-vdW-DF2's window if its carbon can also become graphite with no barrier. At 275 °C rev-vdW-DF2 favours solid C after Ni(Me-amd)2, by 1.01 eV an atom; and NiO after O2, by 0.42 eV an atom. The model keeps such atoms on top, for another dose to remove, so a real film may be less pure, or that solid. With O2 or O3 alone, all 12 checked published processes of Co, Cu, Ni and W gave oxides, which can't grow in these cycles, so the growth of metallic Ni is probably false. With no Hubbard U, rev-vdW-DF2 forms NiO from its elements with a static energy of -1.50 eV, 40% less in size than r²SCAN+rVV10's -2.51, so it may miss an oxide. The precursor's carbon has no sink in the model's main runs, so any that stays shuts the face, and limits the growth by assumption. A lack of deposition by the precursor alone, or a window's upper end, is therefore no sign that it's stable. In the other limit, if its carbon can also become graphite with no barrier, which may be too easy, the precursor alone first goes on depositing at 300 °C in rev-vdW-DF2. Only bare C atoms and chains become graphite, so any other fragments can jam the face, and delay that by over 100 K. NiO leaves as fast as its vapour pressure in the model allows at 550 to 650 °C in RPBE. That rate is an upper bound, and the pressure can be several powers of ten off, so any etching, onset or end of growth there is unsure. Near or below the simulated amounts of CN* and O*, DFT's layers rebuild the face or react, so their saturation is unsure, and a real face may go on reacting.", "rev-vdW-DF2": 275.0, "r²SCAN+rVV10": 125.0, "optB88-vdW": 250.0, "RPBE": 0.0}, {"member": "O2 and then CH3OH", "note": "With shared crowding, 0 K. The precursor's own deposition leaves 150 K of rev-vdW-DF2's window if its carbon can also become graphite with no barrier. At 275 °C rev-vdW-DF2 favours solid C after Ni(Me-amd)2, by 0.95 eV an atom; and NiO after O2, by 0.42 eV an atom; and C after CH3OH, by 0.61 eV an atom. The model keeps such atoms on top, for another dose to remove, so a real film may be less pure, or that solid. With no Hubbard U, rev-vdW-DF2 forms NiO from its elements with a static energy of -1.50 eV, 40% less in size than r²SCAN+rVV10's -2.51, so it may miss an oxide. The precursor's carbon has no sink in the model's main runs, so any that stays shuts the face, and limits the growth by assumption. A lack of deposition by the precursor alone, or a window's upper end, is therefore no sign that it's stable. In the other limit, if its carbon can also become graphite with no barrier, which may be too easy, the precursor alone first goes on depositing at 300 °C in rev-vdW-DF2. Only bare C atoms and chains become graphite, so any other fragments can jam the face, and delay that by over 100 K. NiO leaves as fast as its vapour pressure in the model allows at 550 to 650 °C in RPBE. That rate is an upper bound, and the pressure can be several powers of ten off, so any etching, onset or end of growth there is unsure. Near or below the simulated amounts of CN* and O*, DFT's layers rebuild the face or react, so their saturation is unsure, and a real face may go on reacting.", "rev-vdW-DF2": 275.0, "r²SCAN+rVV10": 125.0, "optB88-vdW": 250.0, "RPBE": 0.0}, {"member": "O2 and then H2", "note": "With shared crowding, 150 K. The precursor's own deposition leaves 150 K of rev-vdW-DF2's window if its carbon can also become graphite with no barrier. At 275 °C rev-vdW-DF2 favours solid C after Ni(Me-amd)2, by 0.73 eV an atom; and NiO after O2, by 0.42 eV an atom. The model keeps such atoms on top, for another dose to remove, so a real film may be less pure, or that solid. With no Hubbard U, rev-vdW-DF2 forms NiO from its elements with a static energy of -1.50 eV, 40% less in size than r²SCAN+rVV10's -2.51, so it may miss an oxide. The precursor's carbon has no sink in the model's main runs, so any that stays shuts the face, and limits the growth by assumption. A lack of deposition by the precursor alone, or a window's upper end, is therefore no sign that it's stable. In the other limit, if its carbon can also become graphite with no barrier, which may be too easy, the precursor alone first goes on depositing at 300 °C in rev-vdW-DF2. Only bare C atoms and chains become graphite, so any other fragments can jam the face, and delay that by over 100 K. NiO leaves as fast as its vapour pressure in the model allows at 550 to 650 °C in RPBE. That rate is an upper bound, and the pressure can be several powers of ten off, so any etching, onset or end of growth there is unsure. At 100 and 150 °C in r²SCAN+rVV10 the cycles don't settle, but swing, and their mean is given. Such swings need the model's uniform layer, and may not be real.", "rev-vdW-DF2": 275.0, "r²SCAN+rVV10": 250.0, "optB88-vdW": 275.0, "RPBE": 0.0}, {"member": "O2 and then NH3", "note": "With shared crowding, 25 K. The precursor's own deposition leaves 175 K of rev-vdW-DF2's window if its carbon can also become graphite with no barrier. At 275 °C rev-vdW-DF2 favours solid C after Ni(Me-amd)2, by 1.01 eV an atom; and NiO after O2, by 0.42 eV an atom; and NiO after NH3, by 0.14 eV an atom. The model keeps such atoms on top, for another dose to remove, so a real film may be less pure, or that solid. With no Hubbard U, rev-vdW-DF2 forms NiO from its elements with a static energy of -1.50 eV, 40% less in size than r²SCAN+rVV10's -2.51, so it may miss an oxide. The precursor's carbon has no sink in the model's main runs, so any that stays shuts the face, and limits the growth by assumption. A lack of deposition by the precursor alone, or a window's upper end, is therefore no sign that it's stable. In the other limit, if its carbon can also become graphite with no barrier, which may be too easy, the precursor alone first goes on depositing at 300 °C in rev-vdW-DF2. Only bare C atoms and chains become graphite, so any other fragments can jam the face, and delay that by over 100 K. NiO leaves as fast as its vapour pressure in the model allows at 550 to 650 °C in RPBE. That rate is an upper bound, and the pressure can be several powers of ten off, so any etching, onset or end of growth there is unsure. Near or below the simulated amounts of CN* and O*, DFT's layers rebuild the face or react, so their saturation is unsure, and a real face may go on reacting.", "rev-vdW-DF2": 275.0, "r²SCAN+rVV10": 150.0, "optB88-vdW": 250.0, "RPBE": 0.0}, {"member": "O3", "note": "With shared crowding, 0 K. The precursor's own deposition leaves 175 K of rev-vdW-DF2's window if its carbon can also become graphite with no barrier. At 275 °C rev-vdW-DF2 favours solid C after Ni(Me-amd)2, by 1.01 eV an atom; and NiO after O3, by 0.46 eV an atom. The model keeps such atoms on top, for another dose to remove, so a real film may be less pure, or that solid. With O2 or O3 alone, all 12 checked published processes of Co, Cu, Ni and W gave oxides, which can't grow in these cycles, so the growth of metallic Ni is probably false. With no Hubbard U, rev-vdW-DF2 forms NiO from its elements with a static energy of -1.50 eV, 40% less in size than r²SCAN+rVV10's -2.51, so it may miss an oxide. The precursor's carbon has no sink in the model's main runs, so any that stays shuts the face, and limits the growth by assumption. A lack of deposition by the precursor alone, or a window's upper end, is therefore no sign that it's stable. In the other limit, if its carbon can also become graphite with no barrier, which may be too easy, the precursor alone first goes on depositing at 300 °C in rev-vdW-DF2. Only bare C atoms and chains become graphite, so any other fragments can jam the face, and delay that by over 100 K. NiO leaves as fast as its vapour pressure in the model allows at 550 to 650 °C in RPBE. That rate is an upper bound, and the pressure can be several powers of ten off, so any etching, onset or end of growth there is unsure. Near or below the simulated amounts of CN* and O*, DFT's layers rebuild the face or react, so their saturation is unsure, and a real face may go on reacting.", "rev-vdW-DF2": 275.0, "r²SCAN+rVV10": 125.0, "optB88-vdW": 250.0, "RPBE": 0.0}, {"member": "O3 and then H2", "note": "With shared crowding, 150 K. The precursor's own deposition leaves 150 K of rev-vdW-DF2's window if its carbon can also become graphite with no barrier. At 275 °C rev-vdW-DF2 favours solid C after Ni(Me-amd)2, by 0.73 eV an atom; and NiO after O3, by 0.46 eV an atom. The model keeps such atoms on top, for another dose to remove, so a real film may be less pure, or that solid. With no Hubbard U, rev-vdW-DF2 forms NiO from its elements with a static energy of -1.50 eV, 40% less in size than r²SCAN+rVV10's -2.51, so it may miss an oxide. The precursor's carbon has no sink in the model's main runs, so any that stays shuts the face, and limits the growth by assumption. A lack of deposition by the precursor alone, or a window's upper end, is therefore no sign that it's stable. In the other limit, if its carbon can also become graphite with no barrier, which may be too easy, the precursor alone first goes on depositing at 300 °C in rev-vdW-DF2. Only bare C atoms and chains become graphite, so any other fragments can jam the face, and delay that by over 100 K. NiO leaves as fast as its vapour pressure in the model allows at 550 to 650 °C in RPBE. That rate is an upper bound, and the pressure can be several powers of ten off, so any etching, onset or end of growth there is unsure. At 100 and 150 °C in r²SCAN+rVV10 the cycles don't settle, but swing, and their mean is given. Such swings need the model's uniform layer, and may not be real.", "rev-vdW-DF2": 275.0, "r²SCAN+rVV10": 250.0, "optB88-vdW": 275.0, "RPBE": 0.0}, {"member": "Si2H6", "note": "The precursor's carbon has no sink in the model's main runs, so any that stays shuts the face, and limits the growth by assumption. A lack of deposition by the precursor alone, or a window's upper end, is therefore no sign that it's stable. In the other limit, if its carbon can also become graphite with no barrier, which may be too easy, the precursor alone first goes on depositing at 300 °C in rev-vdW-DF2. Only bare C atoms and chains become graphite, so any other fragments can jam the face, and delay that by over 100 K.", "rev-vdW-DF2": 0.0, "r²SCAN+rVV10": 0.0, "optB88-vdW": 0.0, "RPBE": 0.0}, {"member": "SiH(CH3)3", "note": "The precursor's carbon has no sink in the model's main runs, so any that stays shuts the face, and limits the growth by assumption. A lack of deposition by the precursor alone, or a window's upper end, is therefore no sign that it's stable. In the other limit, if its carbon can also become graphite with no barrier, which may be too easy, the precursor alone first goes on depositing at 300 °C in rev-vdW-DF2. Only bare C atoms and chains become graphite, so any other fragments can jam the face, and delay that by over 100 K.", "rev-vdW-DF2": 0.0, "r²SCAN+rVV10": 0.0, "optB88-vdW": 0.0, "RPBE": 0.0}, {"member": "SiH4", "note": "The precursor's carbon has no sink in the model's main runs, so any that stays shuts the face, and limits the growth by assumption. A lack of deposition by the precursor alone, or a window's upper end, is therefore no sign that it's stable. In the other limit, if its carbon can also become graphite with no barrier, which may be too easy, the precursor alone first goes on depositing at 300 °C in rev-vdW-DF2. Only bare C atoms and chains become graphite, so any other fragments can jam the face, and delay that by over 100 K.", "rev-vdW-DF2": 0.0, "r²SCAN+rVV10": 0.0, "optB88-vdW": 0.0, "RPBE": 0.0}, {"member": "Zn(C2H5)2", "note": "The precursor's carbon has no sink in the model's main runs, so any that stays shuts the face, and limits the growth by assumption. A lack of deposition by the precursor alone, or a window's upper end, is therefore no sign that it's stable. In the other limit, if its carbon can also become graphite with no barrier, which may be too easy, the precursor alone first goes on depositing at 300 °C in rev-vdW-DF2. Only bare C atoms and chains become graphite, so any other fragments can jam the face, and delay that by over 100 K. Zn leaves as fast as its vapour pressure in the model allows at 50 to 150 °C in rev-vdW-DF2; 200 to 650 °C in r²SCAN+rVV10; 50 to 100 °C in optB88-vdW. That rate is an upper bound, and the pressure can be several powers of ten off, so any etching, onset or end of growth there is unsure.", "rev-vdW-DF2": 0.0, "r²SCAN+rVV10": 0.0, "optB88-vdW": 0.0, "RPBE": 0.0}, {"member": "chd", "note": "The precursor's carbon has no sink in the model's main runs, so any that stays shuts the face, and limits the growth by assumption. A lack of deposition by the precursor alone, or a window's upper end, is therefore no sign that it's stable. In the other limit, if its carbon can also become graphite with no barrier, which may be too easy, the precursor alone first goes on depositing at 300 °C in rev-vdW-DF2. Only bare C atoms and chains become graphite, so any other fragments can jam the face, and delay that by over 100 K.", "rev-vdW-DF2": 0.0, "r²SCAN+rVV10": 0.0, "optB88-vdW": 0.0, "RPBE": 0.0}], "agreement": {"margin": 25.0, "all methods but RPBE": {"on_each_member's_sign": {"agree": 14, "disagree": 0, "too_close_to_tell": 16}, "on_each_pair's_order": {"agree": 248, "disagree": 3, "too_close_to_tell": 184}}, "all methods": {"on_each_member's_sign": {"agree": 0, "disagree": 0, "too_close_to_tell": 30}, "on_each_pair's_order": {"agree": 0, "disagree": 3, "too_close_to_tell": 432}}, "r²SCAN+rVV10 against rev-vdW-DF2": {"on_each_member's_sign": {"agree": 15, "disagree": 0, "too_close_to_tell": 15}, "on_each_pair's_order": {"agree": 268, "disagree": 0, "too_close_to_tell": 167}, "mean_difference": -27.5, "mean_absolute_difference_as_percent_of_the_mean_size": 29.7, "mean_absolute_difference_in_changes_between_members_as_percent_of_their_mean_size": 36.6}, "optB88-vdW against rev-vdW-DF2": {"on_each_member's_sign": {"agree": 15, "disagree": 0, "too_close_to_tell": 15}, "on_each_pair's_order": {"agree": 285, "disagree": 3, "too_close_to_tell": 147}, "mean_difference": -8.33, "mean_absolute_difference_as_percent_of_the_mean_size": 12.6, "mean_absolute_difference_in_changes_between_members_as_percent_of_their_mean_size": 17.2}, "RPBE against rev-vdW-DF2": {"on_each_member's_sign": {"agree": 0, "disagree": 0, "too_close_to_tell": 30}, "on_each_pair's_order": {"agree": 0, "disagree": 0, "too_close_to_tell": 435}, "mean_difference": -92.5, "mean_absolute_difference_as_percent_of_the_mean_size": 100.0, "mean_absolute_difference_in_changes_between_members_as_percent_of_their_mean_size": 100.0}}}]}